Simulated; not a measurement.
{"series": "Thermal ALD from Ti(N(CH3)2)3Cp and Si2Cl6 and then H2", "what_changes": "the film or its face", "about": "These values are gathered from the members' own records, and the series may have further members that aren't given here. A pair of members is compared in the methods that have both. The methods disagree on it if two put it in opposite orders, each by more than any stated margin, and it's otherwise too close to tell if one is within that margin. Signs are counted likewise. A percentage is null where the mean size is within the margin. Agreement between methods doesn't show that they're right.", "quantities": [{"quantity": "the lowest temperature at which one dose of the precursor by itself leaves a C atom a nm² in broken ligands, in K", "methods_and_checks": ["Our own mean-field simulations of thermal ALD on one face of the film, every 25 °C from 50 to 650 °C, with rate constants from plane-wave DFT: rev-vdW-DF2's structures and vibrations, and each functional's single points. Doses are 10 Pa of the precursor for 2 s and 100 Pa of each co-reactant for 10 s. optB88-vdW is close kin to rev-vdW-DF2, and RPBE has no dispersion, which can give a molecule a false barrier to landing. The model has only the film's own surface and buries free carbon only where a quantity says so, so it can miss the decomposition that ends a real window. It assumes that by-products never return, so that an uphill cycle can run, that a dose of Si or B limits itself, and that just one layer of a compound film can react in a cycle, and mixes freely. It also assumes that H and a co-reactant's own species don't crowd the precursor's, though in DFT's layers they do. Many windows rest on that, so a note gives rev-vdW-DF2's value with shared crowding where it differs. Each cycle has its own list of steps, whose choice can change a carbon-bearing precursor's growth hundreds of times, and decide whether there is any. A full layer can jam, since a step's products need their whole size in it, which can give a false lack of growth. Growth can be very sensitive to those sizes: making one residue 7% smaller cut one cycle's a hundredfold, and giving fragments that differ only in H their own sizes, in place of one, moved some onsets by over 200 K, in several functionals alike. Growth counts as the film's where it's near its composition, the precursor doesn't go on depositing with its residues, and no one foreign solid stays favoured, with over one atom a nm² of its foreign elements on the face, through all the doses (in unlimited growth, the precursor's) of the last cycle, or of most of the last ones where they swing. One usually is after some dose, so a real film may be impure. Growth doesn't count as self-limited where a longer dose of the precursor, or of a co-reactant with Al or Zn, was found to raise the deposit steeply, to several layers. All four functionals put every checked deposition from a halide, a carbonyl or RuO4 too far uphill, by about half of its enthalpy's mean size, so a lack of growth, or etching, may be false even where they agree. This model missed our pass mark against published processes (70% of each outcome right, and temperatures within 50 K, better than guessing their median and 75% in order). So did an earlier version, whose cases guided its changes. It ran at its own doses, on flat faces, and is fitted to no case, but wasn't built blind to any. Growth counted, self-limited or not, at any temperature that the paper tried, unless one foreign solid stayed favoured. The figures are rev-vdW-DF2's. Its new cases are too few for a pass. Of 6 processes that grew the metal, it grew it in 3, but all of those are just old cases with one more dose. In 6 that grew an oxide or a nitride, it grew no metal, but nothing else either. For 7 precursors, its temperatures of decomposition were a mean 219 K from the published ones (42% of the absolute temperature; +162 K with its sign), or 120 K (23%; +40 K) if their carbon can become graphite, against 85 K for guessing their median. Many of the published ones are only upper bounds, and one is disputed. On the old cases, which are no test of the changes, it grew the metal in 19 of the 24 that did (RPBE in 4, and rev-vdW-DF2 in 2 if every adsorbate crowds every other), and wrongly in 3 of the 11 that didn't. It was off by 78 K (16%; +58 K) in 18 lowest reported temperatures of growth, against 47 K for guessing, and by 267 K (50%; +255 K) in 8 of decomposition, or 126 K (24%; +37 K) with graphite, against 86 K. Temperatures outside 50 to 650 °C count as those ends, and without graphite 9 of the 15 precursors didn't decompose below 650 °C. Most of the processes that grew the metal burn the ligands of Ru, Rh or Ir, and none confirms the model's growth from a chloride, or of a silicide or an aluminide. The model also missed our pass mark on published processes for Co, Cu, Ni, Pt, W and four nitrides, with no silicide or aluminide among them. They were listed beforehand, but the model was then changed after runs on closely related cycles, and a few weren't calculated. In rev-vdW-DF2 it grew the metal in 13 of 15 that did (7 if every adsorbate crowds every other, and 4 in RPBE), though two of those were only a Cu precursor's own decomposition. The count stayed at 13 until more of nitrogen's steps were added, which made it 14, but that came after these results had been seen, so the gain is no test. It grew the metal in just 2 of 12 more that had been set aside as poorer tests. It grew a conducting nitride in 2 of 10 that did, and only from 450 °C. Of 28 that gave an oxide, another nitride or nothing, it wrongly grew the conductor in 11 (4 with that crowding), and nothing in 14. With O₂ or O₃ as the only co-reactant, all 12 processes of Co, Cu, Ni and W really gave oxides, but it gave the metal in 7. It was off by a mean 122 K (23% of the absolute temperature; +89 K with its sign) in 11 lowest reported temperatures of growth, most of all on the nitrides, against 79 K for guessing their median. In 11 temperatures of decomposition, many only bounds and none on Cu or Ni, it was off by 264 K (51%; +264 K), or 135 K (26%; +84 K) with graphite, against 66 K. Those figures count as 650 °C the 2 that didn't grow below that, and the 7 that didn't decompose (1 with graphite)."], "members": [{"member": "C49-TiSi₂(021)", "note": "None up to 923 K in RPBE. Perhaps lower in rev-vdW-DF2, r²SCAN+rVV10 and optB88-vdW. With shared crowding, none. The precursor's carbon has no sink in the model's main runs, so any that stays shuts the face, and limits the growth by assumption. A lack of deposition by the precursor alone, or a window's upper end, is therefore no sign that it's stable. In the other limit, if its carbon can also become graphite with no barrier, which may be too easy, the precursor alone first goes on depositing at 575 °C in rev-vdW-DF2. Only bare C atoms and chains become graphite, so any other fragments can jam the face, and delay that by over 100 K.", "rev-vdW-DF2": 323.0, "r²SCAN+rVV10": 323.0, "optB88-vdW": 323.0}, {"member": "C54-TiSi₂(111)", "note": "None up to 923 K in RPBE. With shared crowding, 423 K. The precursor's carbon has no sink in the model's main runs, so any that stays shuts the face, and limits the growth by assumption. A lack of deposition by the precursor alone, or a window's upper end, is therefore no sign that it's stable. In the other limit, if its carbon can also become graphite with no barrier, which may be too easy, the precursor alone first goes on depositing at 575 °C in rev-vdW-DF2. Only bare C atoms and chains become graphite, so any other fragments can jam the face, and delay that by over 100 K.", "rev-vdW-DF2": 398.0, "r²SCAN+rVV10": 423.0, "optB88-vdW": 423.0}, {"member": "C54-TiSi₂(131)", "note": "None up to 923 K in RPBE. Perhaps lower in rev-vdW-DF2, r²SCAN+rVV10 and optB88-vdW. As the precursor lands, a ligand already lets go of much of its hold on the metal, so its binding includes that, and its first barriers aren't those of the whole molecule. Whether a search finds such a form is partly chance, and can make similar precursors' binding differ by over 2 eV. The precursor's carbon has no sink in the model's main runs, so any that stays shuts the face, and limits the growth by assumption. A lack of deposition by the precursor alone, or a window's upper end, is therefore no sign that it's stable. In the other limit, if its carbon can also become graphite with no barrier, which may be too easy, the precursor alone first goes on depositing at 400 °C in rev-vdW-DF2. Only bare C atoms and chains become graphite, so any other fragments can jam the face, and delay that by over 100 K. Near or below the simulated amounts of N*, DFT's layers rebuild the face or react, so their saturation is unsure, and a real face may go on reacting.", "rev-vdW-DF2": 323.0, "r²SCAN+rVV10": 323.0, "optB88-vdW": 323.0}, {"member": "TiSi(210)", "note": "None up to 923 K in RPBE. Perhaps lower in rev-vdW-DF2, r²SCAN+rVV10 and optB88-vdW. The precursor's carbon has no sink in the model's main runs, so any that stays shuts the face, and limits the growth by assumption. A lack of deposition by the precursor alone, or a window's upper end, is therefore no sign that it's stable. In the other limit, if its carbon can also become graphite with no barrier, which may be too easy, the precursor alone first goes on depositing at 400 °C in rev-vdW-DF2. Only bare C atoms and chains become graphite, so any other fragments can jam the face, and delay that by over 100 K.", "rev-vdW-DF2": 323.0, "r²SCAN+rVV10": 323.0, "optB88-vdW": 323.0}], "agreement": {"margin": 25.0, "all methods": {"on_each_member's_sign": {"agree": 4, "disagree": 0}, "on_each_pair's_order": {"agree": 3, "disagree": 0, "too_close_to_tell": 3}}, "r²SCAN+rVV10 against rev-vdW-DF2": {"on_each_member's_sign": {"agree": 4, "disagree": 0}, "on_each_pair's_order": {"agree": 3, "disagree": 0, "too_close_to_tell": 3}, "mean_difference": 6.25, "mean_absolute_difference_as_percent_of_the_mean_size": 1.8, "mean_absolute_difference_in_changes_between_members_as_percent_of_their_mean_size": 33.3}, "optB88-vdW against rev-vdW-DF2": {"on_each_member's_sign": {"agree": 4, "disagree": 0}, "on_each_pair's_order": {"agree": 3, "disagree": 0, "too_close_to_tell": 3}, "mean_difference": 6.25, "mean_absolute_difference_as_percent_of_the_mean_size": 1.8, "mean_absolute_difference_in_changes_between_members_as_percent_of_their_mean_size": 33.3}}}, {"quantity": "the lowest temperature at which the precursor by itself goes on depositing if its carbon can also become graphite with no barrier, in K", "methods_and_checks": ["Our own mean-field simulations of thermal ALD on one face of the film, every 25 °C from 50 to 650 °C, with rate constants from plane-wave DFT: rev-vdW-DF2's structures and vibrations, and each functional's single points. Doses are 10 Pa of the precursor for 2 s and 100 Pa of each co-reactant for 10 s. optB88-vdW is close kin to rev-vdW-DF2, and RPBE has no dispersion, which can give a molecule a false barrier to landing. The model has only the film's own surface and buries free carbon only where a quantity says so, so it can miss the decomposition that ends a real window. It assumes that by-products never return, so that an uphill cycle can run, that a dose of Si or B limits itself, and that just one layer of a compound film can react in a cycle, and mixes freely. It also assumes that H and a co-reactant's own species don't crowd the precursor's, though in DFT's layers they do. Many windows rest on that, so a note gives rev-vdW-DF2's value with shared crowding where it differs. Each cycle has its own list of steps, whose choice can change a carbon-bearing precursor's growth hundreds of times, and decide whether there is any. A full layer can jam, since a step's products need their whole size in it, which can give a false lack of growth. Growth can be very sensitive to those sizes: making one residue 7% smaller cut one cycle's a hundredfold, and giving fragments that differ only in H their own sizes, in place of one, moved some onsets by over 200 K, in several functionals alike. Growth counts as the film's where it's near its composition, the precursor doesn't go on depositing with its residues, and no one foreign solid stays favoured, with over one atom a nm² of its foreign elements on the face, through all the doses (in unlimited growth, the precursor's) of the last cycle, or of most of the last ones where they swing. One usually is after some dose, so a real film may be impure. Growth doesn't count as self-limited where a longer dose of the precursor, or of a co-reactant with Al or Zn, was found to raise the deposit steeply, to several layers. All four functionals put every checked deposition from a halide, a carbonyl or RuO4 too far uphill, by about half of its enthalpy's mean size, so a lack of growth, or etching, may be false even where they agree. This model missed our pass mark against published processes (70% of each outcome right, and temperatures within 50 K, better than guessing their median and 75% in order). So did an earlier version, whose cases guided its changes. It ran at its own doses, on flat faces, and is fitted to no case, but wasn't built blind to any. Growth counted, self-limited or not, at any temperature that the paper tried, unless one foreign solid stayed favoured. The figures are rev-vdW-DF2's. Its new cases are too few for a pass. Of 6 processes that grew the metal, it grew it in 3, but all of those are just old cases with one more dose. In 6 that grew an oxide or a nitride, it grew no metal, but nothing else either. For 7 precursors, its temperatures of decomposition were a mean 219 K from the published ones (42% of the absolute temperature; +162 K with its sign), or 120 K (23%; +40 K) if their carbon can become graphite, against 85 K for guessing their median. Many of the published ones are only upper bounds, and one is disputed. On the old cases, which are no test of the changes, it grew the metal in 19 of the 24 that did (RPBE in 4, and rev-vdW-DF2 in 2 if every adsorbate crowds every other), and wrongly in 3 of the 11 that didn't. It was off by 78 K (16%; +58 K) in 18 lowest reported temperatures of growth, against 47 K for guessing, and by 267 K (50%; +255 K) in 8 of decomposition, or 126 K (24%; +37 K) with graphite, against 86 K. Temperatures outside 50 to 650 °C count as those ends, and without graphite 9 of the 15 precursors didn't decompose below 650 °C. Most of the processes that grew the metal burn the ligands of Ru, Rh or Ir, and none confirms the model's growth from a chloride, or of a silicide or an aluminide. The model also missed our pass mark on published processes for Co, Cu, Ni, Pt, W and four nitrides, with no silicide or aluminide among them. They were listed beforehand, but the model was then changed after runs on closely related cycles, and a few weren't calculated. In rev-vdW-DF2 it grew the metal in 13 of 15 that did (7 if every adsorbate crowds every other, and 4 in RPBE), though two of those were only a Cu precursor's own decomposition. The count stayed at 13 until more of nitrogen's steps were added, which made it 14, but that came after these results had been seen, so the gain is no test. It grew the metal in just 2 of 12 more that had been set aside as poorer tests. It grew a conducting nitride in 2 of 10 that did, and only from 450 °C. Of 28 that gave an oxide, another nitride or nothing, it wrongly grew the conductor in 11 (4 with that crowding), and nothing in 14. With O₂ or O₃ as the only co-reactant, all 12 processes of Co, Cu, Ni and W really gave oxides, but it gave the metal in 7. It was off by a mean 122 K (23% of the absolute temperature; +89 K with its sign) in 11 lowest reported temperatures of growth, most of all on the nitrides, against 79 K for guessing their median. In 11 temperatures of decomposition, many only bounds and none on Cu or Ni, it was off by 264 K (51%; +264 K), or 135 K (26%; +84 K) with graphite, against 66 K. Those figures count as 650 °C the 2 that didn't grow below that, and the 7 that didn't decompose (1 with graphite)."], "members": [{"member": "C49-TiSi₂(021)", "note": "No temperature can be given in RPBE. With shared crowding, none. The precursor's carbon has no sink in the model's main runs, so any that stays shuts the face, and limits the growth by assumption. A lack of deposition by the precursor alone, or a window's upper end, is therefore no sign that it's stable. In the other limit, if its carbon can also become graphite with no barrier, which may be too easy, the precursor alone first goes on depositing at 575 °C in rev-vdW-DF2. Only bare C atoms and chains become graphite, so any other fragments can jam the face, and delay that by over 100 K.", "rev-vdW-DF2": 848.0, "r²SCAN+rVV10": 923.0, "optB88-vdW": 848.0}, {"member": "C54-TiSi₂(111)", "note": "No temperature can be given in RPBE. With shared crowding, none. The precursor's carbon has no sink in the model's main runs, so any that stays shuts the face, and limits the growth by assumption. A lack of deposition by the precursor alone, or a window's upper end, is therefore no sign that it's stable. In the other limit, if its carbon can also become graphite with no barrier, which may be too easy, the precursor alone first goes on depositing at 575 °C in rev-vdW-DF2. Only bare C atoms and chains become graphite, so any other fragments can jam the face, and delay that by over 100 K.", "rev-vdW-DF2": 848.0, "r²SCAN+rVV10": 773.0, "optB88-vdW": 723.0}, {"member": "C54-TiSi₂(131)", "note": "No temperature can be given in RPBE. As the precursor lands, a ligand already lets go of much of its hold on the metal, so its binding includes that, and its first barriers aren't those of the whole molecule. Whether a search finds such a form is partly chance, and can make similar precursors' binding differ by over 2 eV. The precursor's carbon has no sink in the model's main runs, so any that stays shuts the face, and limits the growth by assumption. A lack of deposition by the precursor alone, or a window's upper end, is therefore no sign that it's stable. In the other limit, if its carbon can also become graphite with no barrier, which may be too easy, the precursor alone first goes on depositing at 400 °C in rev-vdW-DF2. Only bare C atoms and chains become graphite, so any other fragments can jam the face, and delay that by over 100 K. Near or below the simulated amounts of N*, DFT's layers rebuild the face or react, so their saturation is unsure, and a real face may go on reacting.", "rev-vdW-DF2": 673.0, "r²SCAN+rVV10": 898.0, "optB88-vdW": 648.0}, {"member": "TiSi(210)", "note": "No temperature can be given in RPBE. With shared crowding, 648 K. The precursor's carbon has no sink in the model's main runs, so any that stays shuts the face, and limits the growth by assumption. A lack of deposition by the precursor alone, or a window's upper end, is therefore no sign that it's stable. In the other limit, if its carbon can also become graphite with no barrier, which may be too easy, the precursor alone first goes on depositing at 400 °C in rev-vdW-DF2. Only bare C atoms and chains become graphite, so any other fragments can jam the face, and delay that by over 100 K.", "rev-vdW-DF2": 673.0, "r²SCAN+rVV10": 873.0, "optB88-vdW": 548.0}], "agreement": {"margin": 25.0, "all methods": {"on_each_member's_sign": {"agree": 4, "disagree": 0}, "on_each_pair's_order": {"agree": 1, "disagree": 2, "too_close_to_tell": 3}}, "r²SCAN+rVV10 against rev-vdW-DF2": {"on_each_member's_sign": {"agree": 4, "disagree": 0}, "on_each_pair's_order": {"agree": 1, "disagree": 2, "too_close_to_tell": 3}, "mean_difference": 106.0, "mean_absolute_difference_as_percent_of_the_mean_size": 18.9, "mean_absolute_difference_in_changes_between_members_as_percent_of_their_mean_size": 146.4}, "optB88-vdW against rev-vdW-DF2": {"on_each_member's_sign": {"agree": 4, "disagree": 0}, "on_each_pair's_order": {"agree": 4, "disagree": 0, "too_close_to_tell": 2}, "mean_difference": -68.8, "mean_absolute_difference_as_percent_of_the_mean_size": 9.0, "mean_absolute_difference_in_changes_between_members_as_percent_of_their_mean_size": 67.9}}}, {"quantity": "the width of the film's window of self-limited growth up to 400 °C, in K (25 for each temperature in it)", "methods_and_checks": ["Our own mean-field simulations of thermal ALD on one face of the film, every 25 °C from 50 to 650 °C, with rate constants from plane-wave DFT: rev-vdW-DF2's structures and vibrations, and each functional's single points. Doses are 10 Pa of the precursor for 2 s and 100 Pa of each co-reactant for 10 s. optB88-vdW is close kin to rev-vdW-DF2, and RPBE has no dispersion, which can give a molecule a false barrier to landing. The model has only the film's own surface and buries free carbon only where a quantity says so, so it can miss the decomposition that ends a real window. It assumes that by-products never return, so that an uphill cycle can run, that a dose of Si or B limits itself, and that just one layer of a compound film can react in a cycle, and mixes freely. It also assumes that H and a co-reactant's own species don't crowd the precursor's, though in DFT's layers they do. Many windows rest on that, so a note gives rev-vdW-DF2's value with shared crowding where it differs. Each cycle has its own list of steps, whose choice can change a carbon-bearing precursor's growth hundreds of times, and decide whether there is any. A full layer can jam, since a step's products need their whole size in it, which can give a false lack of growth. Growth can be very sensitive to those sizes: making one residue 7% smaller cut one cycle's a hundredfold, and giving fragments that differ only in H their own sizes, in place of one, moved some onsets by over 200 K, in several functionals alike. Growth counts as the film's where it's near its composition, the precursor doesn't go on depositing with its residues, and no one foreign solid stays favoured, with over one atom a nm² of its foreign elements on the face, through all the doses (in unlimited growth, the precursor's) of the last cycle, or of most of the last ones where they swing. One usually is after some dose, so a real film may be impure. Growth doesn't count as self-limited where a longer dose of the precursor, or of a co-reactant with Al or Zn, was found to raise the deposit steeply, to several layers. All four functionals put every checked deposition from a halide, a carbonyl or RuO4 too far uphill, by about half of its enthalpy's mean size, so a lack of growth, or etching, may be false even where they agree. This model missed our pass mark against published processes (70% of each outcome right, and temperatures within 50 K, better than guessing their median and 75% in order). So did an earlier version, whose cases guided its changes. It ran at its own doses, on flat faces, and is fitted to no case, but wasn't built blind to any. Growth counted, self-limited or not, at any temperature that the paper tried, unless one foreign solid stayed favoured. The figures are rev-vdW-DF2's. Its new cases are too few for a pass. Of 6 processes that grew the metal, it grew it in 3, but all of those are just old cases with one more dose. In 6 that grew an oxide or a nitride, it grew no metal, but nothing else either. For 7 precursors, its temperatures of decomposition were a mean 219 K from the published ones (42% of the absolute temperature; +162 K with its sign), or 120 K (23%; +40 K) if their carbon can become graphite, against 85 K for guessing their median. Many of the published ones are only upper bounds, and one is disputed. On the old cases, which are no test of the changes, it grew the metal in 19 of the 24 that did (RPBE in 4, and rev-vdW-DF2 in 2 if every adsorbate crowds every other), and wrongly in 3 of the 11 that didn't. It was off by 78 K (16%; +58 K) in 18 lowest reported temperatures of growth, against 47 K for guessing, and by 267 K (50%; +255 K) in 8 of decomposition, or 126 K (24%; +37 K) with graphite, against 86 K. Temperatures outside 50 to 650 °C count as those ends, and without graphite 9 of the 15 precursors didn't decompose below 650 °C. Most of the processes that grew the metal burn the ligands of Ru, Rh or Ir, and none confirms the model's growth from a chloride, or of a silicide or an aluminide. The model also missed our pass mark on published processes for Co, Cu, Ni, Pt, W and four nitrides, with no silicide or aluminide among them. They were listed beforehand, but the model was then changed after runs on closely related cycles, and a few weren't calculated. In rev-vdW-DF2 it grew the metal in 13 of 15 that did (7 if every adsorbate crowds every other, and 4 in RPBE), though two of those were only a Cu precursor's own decomposition. The count stayed at 13 until more of nitrogen's steps were added, which made it 14, but that came after these results had been seen, so the gain is no test. It grew the metal in just 2 of 12 more that had been set aside as poorer tests. It grew a conducting nitride in 2 of 10 that did, and only from 450 °C. Of 28 that gave an oxide, another nitride or nothing, it wrongly grew the conductor in 11 (4 with that crowding), and nothing in 14. With O₂ or O₃ as the only co-reactant, all 12 processes of Co, Cu, Ni and W really gave oxides, but it gave the metal in 7. It was off by a mean 122 K (23% of the absolute temperature; +89 K with its sign) in 11 lowest reported temperatures of growth, most of all on the nitrides, against 79 K for guessing their median. In 11 temperatures of decomposition, many only bounds and none on Cu or Ni, it was off by 264 K (51%; +264 K), or 135 K (26%; +84 K) with graphite, against 66 K. Those figures count as 650 °C the 2 that didn't grow below that, and the 7 that didn't decompose (1 with graphite)."], "members": [{"member": "C49-TiSi₂(021)", "note": "The precursor's carbon has no sink in the model's main runs, so any that stays shuts the face, and limits the growth by assumption. A lack of deposition by the precursor alone, or a window's upper end, is therefore no sign that it's stable. In the other limit, if its carbon can also become graphite with no barrier, which may be too easy, the precursor alone first goes on depositing at 575 °C in rev-vdW-DF2. Only bare C atoms and chains become graphite, so any other fragments can jam the face, and delay that by over 100 K.", "rev-vdW-DF2": 0.0, "r²SCAN+rVV10": 0.0, "optB88-vdW": 0.0, "RPBE": 0.0}, {"member": "C54-TiSi₂(111)", "note": "The precursor's carbon has no sink in the model's main runs, so any that stays shuts the face, and limits the growth by assumption. A lack of deposition by the precursor alone, or a window's upper end, is therefore no sign that it's stable. In the other limit, if its carbon can also become graphite with no barrier, which may be too easy, the precursor alone first goes on depositing at 575 °C in rev-vdW-DF2. Only bare C atoms and chains become graphite, so any other fragments can jam the face, and delay that by over 100 K. Near or below the simulated amounts of Si*, DFT's layers rebuild the face or react, so their saturation is unsure, and a real face may go on reacting.", "rev-vdW-DF2": 0.0, "r²SCAN+rVV10": 0.0, "optB88-vdW": 0.0, "RPBE": 0.0}, {"member": "C54-TiSi₂(131)", "note": "As the precursor lands, a ligand already lets go of much of its hold on the metal, so its binding includes that, and its first barriers aren't those of the whole molecule. Whether a search finds such a form is partly chance, and can make similar precursors' binding differ by over 2 eV. The precursor's carbon has no sink in the model's main runs, so any that stays shuts the face, and limits the growth by assumption. A lack of deposition by the precursor alone, or a window's upper end, is therefore no sign that it's stable. In the other limit, if its carbon can also become graphite with no barrier, which may be too easy, the precursor alone first goes on depositing at 400 °C in rev-vdW-DF2. Only bare C atoms and chains become graphite, so any other fragments can jam the face, and delay that by over 100 K. Near or below the simulated amounts of N*, DFT's layers rebuild the face or react, so their saturation is unsure, and a real face may go on reacting.", "rev-vdW-DF2": 0.0, "r²SCAN+rVV10": 0.0, "optB88-vdW": 0.0, "RPBE": 0.0}, {"member": "TiSi(210)", "note": "The precursor's carbon has no sink in the model's main runs, so any that stays shuts the face, and limits the growth by assumption. A lack of deposition by the precursor alone, or a window's upper end, is therefore no sign that it's stable. In the other limit, if its carbon can also become graphite with no barrier, which may be too easy, the precursor alone first goes on depositing at 400 °C in rev-vdW-DF2. Only bare C atoms and chains become graphite, so any other fragments can jam the face, and delay that by over 100 K. At 350 to 375 °C in optB88-vdW the cycles don't settle, but swing, and their mean is given. Such swings need the model's uniform layer, and may not be real. Up to 400 °C the film is etched as TiCl4 in only some functionals (400 °C in optB88-vdW), so that may be their error. In rev-vdW-DF2 at 325 °C a dose converts or removes nearly all of the main solid in the one layer within reach, so with a deeper reach it might go on.", "rev-vdW-DF2": 0.0, "r²SCAN+rVV10": 0.0, "optB88-vdW": 0.0, "RPBE": 0.0}], "agreement": {"margin": 25.0, "all methods but RPBE": {"on_each_member's_sign": {"agree": 0, "disagree": 0, "too_close_to_tell": 4}, "on_each_pair's_order": {"agree": 0, "disagree": 0, "too_close_to_tell": 6}}, "all methods": {"on_each_member's_sign": {"agree": 0, "disagree": 0, "too_close_to_tell": 4}, "on_each_pair's_order": {"agree": 0, "disagree": 0, "too_close_to_tell": 6}}, "r²SCAN+rVV10 against rev-vdW-DF2": {"on_each_member's_sign": {"agree": 0, "disagree": 0, "too_close_to_tell": 4}, "on_each_pair's_order": {"agree": 0, "disagree": 0, "too_close_to_tell": 6}, "mean_difference": 0.0, "mean_absolute_difference_as_percent_of_the_mean_size": null, "mean_absolute_difference_in_changes_between_members_as_percent_of_their_mean_size": null}, "optB88-vdW against rev-vdW-DF2": {"on_each_member's_sign": {"agree": 0, "disagree": 0, "too_close_to_tell": 4}, "on_each_pair's_order": {"agree": 0, "disagree": 0, "too_close_to_tell": 6}, "mean_difference": 0.0, "mean_absolute_difference_as_percent_of_the_mean_size": null, "mean_absolute_difference_in_changes_between_members_as_percent_of_their_mean_size": null}, "RPBE against rev-vdW-DF2": {"on_each_member's_sign": {"agree": 0, "disagree": 0, "too_close_to_tell": 4}, "on_each_pair's_order": {"agree": 0, "disagree": 0, "too_close_to_tell": 6}, "mean_difference": 0.0, "mean_absolute_difference_as_percent_of_the_mean_size": null, "mean_absolute_difference_in_changes_between_members_as_percent_of_their_mean_size": null}}}]}